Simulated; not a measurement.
{"material": "amorphous Ge₂₁Sb₁₈Se₆₁", "family": "chalcogenide glasses", "design": {"Ge": 21, "As": 0, "Sb": 18, "Si": 0, "Ga": 0, "chalcogens": {"Se": 100}}, "nominal_atomic_percent": {"Ge": 21, "Sb": 18, "Se": 61.0}, "method": "One small cell of this glass, which a learned potential quenched from the melt. r²SCAN-D3 in the DFT code relaxed the atoms without spin, in a cell whose volume the potential had set, and HSE06 was run on the result. A gap lies between a cell's highest filled and lowest empty levels at Γ. The gap without tail states leaves about four orbitals per hundred atoms out of each band. The formation energy is from the elements' crystals, with no correction. The quench is many orders of magnitude faster than any real melt's, and the glass has no hydrogen or pores, so a deposited film may be denser or lighter. This composition may crystallise or unmix when it is really melted. In tests r²SCAN-D3 lowered the potential's resting cells by 20 to 75 meV/atom, so the potential's structures are approximate.", "check_against_measurements": "None of these values has been checked against measurements.", "atoms_in_the_cell": {"Ge": 16, "Sb": 14, "Se": 47}, "shows_crystalline_order": false, "formation_energy_ev_per_atom": -0.198, "r2scan_gap_ev": 1.243, "r2scan_gap_without_tail_states_ev": 1.684, "hse06_gap_ev": 1.63, "hse06_gap_without_tail_states_ev": 2.137, "relaxation": {"converged": true, "steps": 21, "energy_change_ev": -2.917, "largest_force_left_ev_per_angstrom": 0.027}, "structure_from_the_learned_potential": {"cubic_cell_side_angstrom": 13.322, "positions_angstrom": {"Ge": [[5.494, 8.222, 4.968], [10.235, 10.411, 4.111], [2.208, 13.233, 5.659], [5.922, 10.536, 12.331], [12.634, 9.414, 0.556], [6.664, 12.879, 9.664], [3.869, 1.271, 3.392], [7.707, 2.863, 10.222], [5.418, 8.065, 1.351], [12.403, 6.021, 8.418], [6.785, 7.046, 11.661], [12.286, 4.694, 4.353], [3.533, 11.728, 8.599], [12.805, 10.116, 6.374], [12.61, 8.049, 3.385], [5.124, 4.717, 3.462]], "Sb": [[10.371, 12.757, 6.966], [9.454, 10.254, 11.376], [0.949, 1.931, 8.964], [10.383, 2.703, 2.386], [2.088, 6.311, 10.012], [0.814, 10.866, 11.003], [9.765, 5.553, 10.79], [13.304, 0.699, 12.926], [3.531, 5.623, 6.481], [0.103, 4.32, 0.841], [9.349, 3.74, 6.917], [5.645, 2.85, 0.345], [7.125, 11.535, 3.687], [7.841, 8.976, 2.339]], "Se": [[10.338, 7.139, 8.8], [11.324, 7.627, 1.419], [4.236, 9.986, 0.583], [0.708, 6.269, 4.024], [12.073, 4.18, 6.747], [11.372, 11.226, 12.973], [6.986, 4.271, 2.097], [1.856, 12.212, 12.957], [7.977, 11.05, 0.086], [3.067, 9.951, 10.075], [5.278, 12.703, 11.591], [11.938, 12.092, 4.881], [8.867, 7.143, 12.754], [4.121, 7.046, 3.244], [11.131, 8.325, 5.267], [3.072, 0.545, 9.561], [1.635, 2.715, 12.816], [0.296, 0.944, 6.634], [5.532, 0.639, 1.826], [8.996, 12.529, 10.042], [6.291, 1.747, 8.739], [2.008, 13.092, 3.288], [7.904, 2.217, 12.488], [6.35, 9.065, 10.459], [12.551, 0.578, 10.406], [8.568, 10.993, 5.922], [4.925, 6.429, 12.951], [0.476, 9.939, 2.588], [10.134, 5.073, 3.453], [0.903, 7.434, 7.902], [3.136, 3.511, 2.933], [7.208, 5.308, 9.92], [7.686, 7.511, 4.544], [5.821, 11.506, 7.935], [2.291, 11.062, 6.639], [12.976, 2.712, 3.093], [4.303, 1.036, 5.739], [9.918, 2.672, 9.262], [13.16, 5.007, 10.443], [0.756, 8.57, 12.235], [4.932, 10.486, 4.488], [4.81, 7.77, 7.185], [3.444, 4.437, 8.802], [5.715, 4.396, 5.721], [11.135, 3.505, 13.306], [9.259, 1.658, 5.45], [11.638, 10.758, 8.354]]}}, "structure_relaxed_by_dft": {"cubic_cell_side_angstrom": 13.322, "positions_angstrom": {"Ge": [[5.372, 8.209, 5.218], [10.509, 10.43, 3.855], [2.45, 0.215, 5.553], [5.88, 10.995, 12.74], [12.555, 9.151, 0.431], [6.689, 12.785, 9.785], [4.087, 1.391, 3.247], [8.102, 2.721, 10.273], [5.336, 8.292, 1.555], [12.216, 6.269, 8.849], [6.091, 7.117, 11.356], [12.491, 4.151, 4.462], [3.446, 11.949, 8.611], [12.935, 9.897, 6.167], [12.556, 7.689, 3.199], [5.007, 4.901, 3.477]], "Sb": [[10.508, 12.567, 6.984], [9.016, 9.946, 11.481], [1.025, 2.019, 8.835], [10.266, 2.683, 2.298], [1.979, 6.389, 10.285], [0.574, 10.596, 10.851], [9.557, 5.691, 11.01], [12.953, 0.568, 12.259], [3.234, 5.517, 6.63], [0.024, 4.004, 0.656], [9.708, 3.59, 7.075], [5.758, 3.08, 0.283], [7.133, 11.278, 3.735], [7.888, 8.707, 2.535]], "Se": [[10.232, 7.494, 9.22], [11.326, 7.266, 1.203], [4.278, 10.409, 1.048], [0.72, 6.018, 3.818], [12.163, 4.632, 7.092], [11.319, 10.936, 12.858], [6.908, 4.589, 2.137], [1.453, 12.159, 12.746], [8.074, 11.049, 0.342], [3.032, 10.146, 10.053], [5.28, 13.032, 11.702], [12.116, 12.075, 4.938], [8.229, 7.123, 12.691], [3.999, 7.228, 3.392], [11.112, 8.258, 5.012], [3.336, 0.933, 9.194], [1.439, 2.447, 12.435], [0.849, 1.815, 6.215], [5.829, 0.911, 1.737], [8.965, 12.279, 10.105], [6.636, 1.627, 8.826], [2.229, 13.241, 3.188], [8.053, 2.231, 12.627], [6.197, 9.604, 10.866], [12.901, 13.3, 9.648], [8.756, 10.776, 5.784], [4.555, 6.78, 13.267], [0.239, 9.764, 2.535], [10.34, 4.97, 3.502], [0.807, 7.569, 8.261], [3.176, 3.571, 2.73], [7.387, 4.897, 9.776], [7.499, 7.369, 4.76], [5.721, 11.612, 7.961], [2.146, 11.482, 6.686], [12.853, 2.145, 2.507], [4.7, 1.005, 5.504], [10.326, 2.524, 9.46], [13.077, 5.086, 10.739], [1.052, 8.487, 12.397], [4.975, 10.496, 4.849], [4.373, 7.79, 7.291], [3.409, 4.493, 8.977], [5.504, 4.523, 5.733], [10.947, 3.464, 13.164], [10.17, 1.72, 5.434], [11.491, 10.33, 8.058]]}}, "run_times": ["a learned potential's quench at 0.5 K/ps in LAMMPS, 4 melts to a run, 4 runs (400 atoms): 5,082 to 5,350 s each on 4 vCPUs (AMD EPYC).", "a learned potential's quench of 6 small cells in LAMMPS (80 atoms): 218 s on 4 vCPUs (AMD EPYC).", "r²SCAN-D3 relaxation, 6 runs (77 to 80 atoms): 110 to 414 s each on 16 vCPUs (AMD EPYC, Intel Xeon).", "r²SCAN-D3 single point, 6 runs (77 to 80 atoms): 9 to 35 s each on 16 vCPUs (AMD EPYC, Intel Xeon).", "HSE06 single point, 6 runs (77 to 80 atoms): 26 to 93 s each on 16 vCPUs (AMD EPYC, Intel Xeon)."]}